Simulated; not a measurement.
{"formula": "As4Te3", "space_group": "R-3m", "property": "orbital make-up of the electronic states", "method": {"name": "r²SCAN+rVV10, with Löwdin's projections of the states", "program": "our DFT code", "known_error": "In our tests on 61 crystals, our DFT code and VASP agreed within 0.05 eV on a centre and 1 point on a share nine times in ten, but another choice of orbitals often changes a share by 10 to 60% of itself, and typically moves a centre by 0.1 eV, or by 0.3 for an early metal's d and 0.7 for a metal's p."}, "notes": ["Our DFT code projects the states on free atoms' orbitals, made orthogonal by Löwdin's method, and our own script averages over energy, so counts and shares are approximate.", "A shell's centre is the mean energy of the middle 80% of its filled states, over all its element's atoms, and its marks are the means around their 10% and 90% points. Its count includes its share of the bonds, so a formally empty shell has one too.", "Energies are from the Fermi level, and states are counted down to −17 eV. A shell may have gaps between its marks, so its centre is a mean and needn't be a level. Weight in a distant band can pull a mark far out, and the centre too.", "Densities of states are of both spins, and are converged to about 5%, except beside narrow peaks and in dips. Those at the Fermi level are averaged over about 0.1 eV, so beside a steep edge they take in its tail.", "The rest of the states lies in shells that aren't named, such as most elements' outer s, or in no orbital, as between the atoms.", "These states are calculated without spin–orbit coupling, which would split Te 5p."], "structure": {"cell": {"a": 3.972, "c": 79.971}, "sites": [["As", "6c", 0, 0, 0.0282], ["As", "6c", 0, 0, 0.2538], ["As", "6c", 0, 0, 0.3203], ["As", "6c", 0, 0, 0.4599], ["Te", "6c", 0, 0, 0.1031], ["Te", "6c", 0, 0, 0.1866], ["Te", "6c", 0, 0, 0.3927]], "relaxed_in": "r²SCAN+rVV10", "starting_structure": "a guess, made by putting other elements into another crystal's structure, and relaxing or resizing it with learned potentials"}, "values": {"filled_shells": {"As 4s": {"electrons_per_atom": 1.9, "centre_eV": -11.18, "lower_mark_eV": -14.1, "upper_mark_eV": -4.2}, "As 4p": {"electrons_per_atom": 3.1, "centre_eV": -4.31, "lower_mark_eV": -9.7, "upper_mark_eV": -1.8}, "Te 5s": {"electrons_per_atom": 1.9, "centre_eV": -11.66, "lower_mark_eV": -14.0, "upper_mark_eV": -7.0}, "Te 5p": {"electrons_per_atom": 4.1, "centre_eV": -3.34, "lower_mark_eV": -7.4, "upper_mark_eV": -1.1}}, "states_at_the_fermi_level_per_eV_per_atom": 0.054, "mean_states_per_eV_per_atom_in_ranges_from_the_fermi_level": {"−1.5 to 0 eV": 0.38, "−0.3 to 0 eV": 0.044, "0 to 0.3 eV": 0.16, "0 to 1.5 eV": 0.59}, "shares_at_the_fermi_level_percent": {"As 4p": 58, "Te 5p": 28, "As 4s": 7, "Te 5s": 4, "the rest": 3}, "states_at_the_fermi_level_per_eV_per_atom_of_its_element": {"As 4s": 0.007, "As 4p": 0.055, "Te 5s": 0.005, "Te 5p": 0.035}}, "ground_state": {"method": "r²SCAN+rVV10", "program": "our DFT code", "energy_above_hull_meV_per_atom": 42, "magnetic_order": "none"}, "notes_on_the_results": {"notes": ["Within 1.5 eV of the Fermi level the density of states, per eV and atom and averaged over about 0.1 eV, is highest (0.78) at +0.95 eV. Within 1.5 eV of the Fermi level it is lowest (0.036) at −0.10 eV."]}, "run_times": {"this_property": ["Our DFT code, r²SCAN+rVV10 single point with density of states (14 atoms, 10×10×10 k-mesh, 19×19×19 k-mesh for the density of states): 1.9 min on 16 vCPUs (AMD EPYC)."]}}